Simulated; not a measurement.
{"material": "amorphous Si₅₉Sc₂₄Al₁₇ oxide", "family": "silicate, aluminate and oxynitride glasses", "design": {"Al": 17, "Mg": 0, "Sr": 0, "La": 0, "Y": 0, "Sc": 24, "Ta": 0, "Ti": 0, "nitrogen": 0}, "nominal_atomic_percent": {"Si": 21.11, "Sc": 8.59, "Al": 6.08, "O": 64.22}, "method": "One small cell of this glass, which a learned potential quenched from the melt. r²SCAN in the DFT code relaxed the atoms without spin, in a cell whose volume the potential had set, and HSE06 was run on the result. A gap lies between a cell's highest filled and lowest empty levels at Γ, so tail and defect states count. The formation energy is from the elements' crystals and O₂ and N₂ molecules, with no correction. The quench is many orders of magnitude faster than any real melt's, and the glass has no hydrogen or pores, so a deposited film may be denser or lighter. This composition may crystallise or unmix when it is really melted.", "check_against_measurements": "None of these values has been checked against measurements.", "atoms_in_the_cell": {"Al": 5, "O": 52, "Sc": 7, "Si": 17}, "shows_crystalline_order": false, "formation_energy_ev_per_atom": -3.091, "r2scan_gap_ev": 4.378, "hse06_gap_ev": 5.681, "relaxation": {"converged": true, "steps": 7, "energy_change_ev": -0.121, "largest_force_left_ev_per_angstrom": 0.034}, "structure_from_the_learned_potential": {"cubic_cell_side_angstrom": 10.401, "positions_angstrom": {"Al": [[7.207, 6.575, 8.96], [9.697, 1.375, 5.456], [7.207, 1.6, 3.546], [9.944, 9.109, 7.022], [1.714, 0.926, 7.323]], "O": [[0.372, 0.108, 1.244], [1.107, 4.481, 10.225], [6.546, 8.504, 3.432], [2.264, 5.665, 1.885], [10.4, 7.952, 0.308], [7.858, 5.716, 7.537], [5.544, 1.07, 3.476], [4.341, 8.65, 5.006], [2.749, 1.146, 3.157], [4.457, 4.597, 1.091], [2.606, 6.12, 8.639], [6.646, 0.454, 9.203], [2.869, 4.824, 6.468], [8.824, 2.749, 9.944], [0.679, 6.68, 4.98], [2.504, 3.468, 4.206], [6.772, 2.993, 7.242], [6.687, 7.64, 6.166], [1.301, 1.734, 8.884], [9.213, 10.214, 9.752], [4.42, 6.96, 2.739], [8.345, 9.268, 1.528], [8.486, 5.992, 5.031], [4.277, 1.821, 1.249], [7.525, 6.72, 1.686], [7.791, 1.727, 1.874], [8.336, 9.805, 7.446], [0.388, 7.786, 7.813], [7.437, 8.244, 9.31], [0.338, 4.947, 7.823], [4.123, 8.065, 7.774], [3.861, 7.098, 0.186], [9.228, 7.702, 3.243], [6.075, 5.105, 5.702], [8.215, 0.627, 4.698], [9.441, 2.63, 6.617], [1.167, 3.084, 1.981], [3.923, 3.012, 9.266], [2.967, 10.182, 6.955], [7.047, 3.038, 4.499], [5.541, 10.256, 6.749], [0.371, 1.806, 4.171], [7.674, 4.234, 1.418], [5.515, 6.145, 8.904], [9.226, 8.482, 5.574], [2.277, 2.454, 6.692], [6.2, 2.86, 10.272], [4.653, 2.917, 5.823], [8.622, 5.811, 9.913], [4.268, 9.576, 2.44], [0.299, 0.223, 6.529], [10.022, 5.355, 1.753]], "Sc": [[8.898, 3.825, 7.917], [1.477, 6.262, 6.723], [2.098, 3.808, 8.466], [5.576, 1.682, 8.165], [0.118, 1.62, 0.036], [7.209, 9.483, 5.71], [0.351, 6.483, 9.427]], "Si": [[4.234, 9.25, 6.603], [3.8, 6.09, 1.474], [9.772, 9.37, 0.703], [7.79, 9.766, 8.992], [7.238, 6.154, 6.072], [1.654, 2.312, 3.401], [4.64, 3.137, 0.343], [7.634, 2.792, 0.693], [4.064, 6.87, 8.937], [9.587, 7.156, 4.703], [8.514, 5.555, 1.138], [1.073, 4.655, 1.437], [4.246, 0.827, 2.578], [4.836, 8.403, 3.424], [7.861, 8.084, 2.486], [3.106, 3.44, 5.703], [6.204, 3.487, 5.763]]}}, "structure_relaxed_by_dft": {"cubic_cell_side_angstrom": 10.401, "positions_angstrom": {"Al": [[7.201, 6.564, 8.926], [9.691, 1.373, 5.477], [7.202, 1.622, 3.579], [9.93, 9.087, 7.008], [1.715, 0.9, 7.315]], "O": [[0.36, 0.143, 1.207], [1.141, 4.366, 10.226], [6.55, 8.489, 3.404], [2.26, 5.69, 1.84], [10.399, 7.977, 0.276], [7.862, 5.704, 7.495], [5.54, 1.068, 3.548], [4.363, 8.671, 4.99], [2.766, 1.174, 3.202], [4.458, 4.625, 1.071], [2.59, 6.132, 8.671], [6.657, 0.472, 9.209], [2.893, 4.795, 6.553], [8.835, 2.734, 9.971], [0.605, 6.587, 4.99], [2.502, 3.5, 4.254], [6.754, 2.977, 7.249], [6.637, 7.641, 6.203], [1.307, 1.696, 8.879], [9.216, 10.193, 9.706], [4.412, 6.972, 2.737], [8.345, 9.285, 1.511], [8.38, 6.007, 4.966], [4.316, 1.874, 1.313], [7.551, 6.736, 1.631], [7.75, 1.739, 1.898], [8.32, 9.803, 7.416], [0.396, 7.765, 7.787], [7.409, 8.243, 9.273], [0.348, 4.947, 7.84], [4.118, 8.043, 7.753], [3.892, 7.131, 0.174], [9.243, 7.711, 3.221], [6.01, 5.101, 5.744], [8.213, 0.637, 4.719], [9.443, 2.631, 6.65], [1.188, 3.106, 2.03], [3.946, 2.981, 9.286], [2.976, 10.168, 6.944], [7.056, 3.067, 4.53], [5.557, 10.242, 6.768], [0.379, 1.838, 4.204], [7.716, 4.238, 1.45], [5.505, 6.124, 8.88], [9.189, 8.432, 5.583], [2.273, 2.441, 6.71], [6.222, 2.901, 10.282], [4.649, 2.88, 5.824], [8.623, 5.786, 9.872], [4.268, 9.603, 2.432], [0.294, 0.202, 6.525], [10.055, 5.37, 1.677]], "Sc": [[8.886, 3.824, 7.932], [1.45, 6.219, 6.703], [2.114, 3.795, 8.453], [5.58, 1.667, 8.168], [0.166, 1.688, 0.051], [7.212, 9.455, 5.704], [0.403, 6.531, 9.412]], "Si": [[4.253, 9.243, 6.608], [3.802, 6.118, 1.452], [9.763, 9.398, 0.675], [7.785, 9.765, 8.962], [7.185, 6.158, 6.06], [1.667, 2.34, 3.448], [4.663, 3.155, 0.352], [7.644, 2.8, 0.713], [4.064, 6.861, 8.928], [9.539, 7.121, 4.689], [8.532, 5.557, 1.099], [1.098, 4.642, 1.415], [4.258, 0.852, 2.621], [4.837, 8.422, 3.406], [7.871, 8.083, 2.46], [3.118, 3.428, 5.74], [6.18, 3.491, 5.774]]}}, "run_times": ["a learned potential's quench at 7 K/ps in LAMMPS, 4 melts to a run, 4 runs (397 to 402 atoms): 3,266 to 3,349 s each on 4 vCPUs (Intel Xeon).", "a learned potential's quench of 6 small cells in LAMMPS (81 atoms): 194 s on 4 vCPUs (Intel Xeon).", "r²SCAN relaxation, 6 runs (81 atoms): 32 to 73 s each on 16 vCPUs (AMD EPYC, Intel Xeon).", "r²SCAN single point, 6 runs (81 atoms): 5 to 10 s each on 16 vCPUs (AMD EPYC).", "HSE06 single point, 6 runs (81 atoms): 13 to 34 s each on 16 vCPUs (AMD EPYC, Intel Xeon)."]}